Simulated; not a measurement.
{"formula": "FrK3Se2", "space_group": "Pmc2_1", "property": "Bader charges", "method": {"name": "r²SCAN+rVV10, with Bader's analysis of the density", "program": "our DFT code", "known_error": "In our tests on over 100 crystals, our DFT code's and VASP's mean charges of an element differed by 0.01 e in the median, and by about 0.3 e at most, in perchlorates, where our DFT code's match a calculation with all the electrons."}, "notes": ["A Bader charge is not an oxidation state: in a salt it's usually smaller, and in an alloy it also counts how the atoms share the space.", "Our own script averages the atoms' charges, and gives any maximum of the density on a bond between two like atoms of a non-metal or metalloid to those atoms.", "The values leave out spin–orbit coupling.", "The remaining notes are on the crystal's structure and ground state.", "Nearly all the compounds of Fr from which the hull is built are copies of like elements' compounds, so a missing competing phase is likelier than usual.", "The gap in r²SCAN+rVV10 is typically 20 to 30% too narrow, by our tests."], "values": {"mean_charges_e": {"Fr": 0.71, "K": 0.77, "Se": -1.52}, "mean_basin_volumes_Å3": {"Fr": 43.9, "K": 23.7, "Se": 51.1}}, "structure": {"cell": {"a": 5.232, "b": 9.75, "c": 8.52}, "sites": [["Fr", "2a", 0, 0.0655, 0], ["K", "2a", 0, 0.3293, 0.3735], ["K", "2b", 0.5, 0.1768, 0.6733], ["K", "2b", 0.5, 0.4327, 0.0454], ["Se", "2a", 0, 0.3642, 0.7531], ["Se", "2b", 0.5, 0.1544, 0.2859]], "relaxed_in": "r²SCAN+rVV10", "starting_structure": "a guess, made by putting other elements into another crystal's structure, with its cell estimated from like compounds, by learned potentials and a fit to DFT's volumes"}, "ground_state": {"method": "r²SCAN+rVV10", "program": "our DFT code", "energy_above_hull_meV_per_atom": 17, "magnetic_order": "none"}, "run_times": {"this_property": ["Our DFT code, r²SCAN+rVV10 single point with Bader charges (12 atoms, 90 k-points): 59 s on 4 vCPUs (Intel Xeon)."]}}